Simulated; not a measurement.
{"material": "amorphous Ge₂₁Sb₁₇Se₆₂", "family": "chalcogenide glasses", "design": {"Ge": 21, "As": 0, "Sb": 17, "Si": 0, "Ga": 0, "chalcogens": {"Se": 100}}, "nominal_atomic_percent": {"Ge": 21, "Sb": 17, "Se": 62.0}, "method": "One small cell of this glass, which a learned potential quenched from the melt. r²SCAN-D3 in the DFT code relaxed the atoms without spin, in a cell whose volume the potential had set, and HSE06 was run on the result. A gap lies between a cell's highest filled and lowest empty levels at Γ. The gap without tail states leaves about four orbitals per hundred atoms out of each band. The formation energy is from the elements' crystals, with no correction. The quench is many orders of magnitude faster than any real melt's, and the glass has no hydrogen or pores, so a deposited film may be denser or lighter. This composition may crystallise or unmix when it is really melted. In tests r²SCAN-D3 lowered the potential's resting cells by 20 to 75 meV/atom, so the potential's structures are approximate.", "check_against_measurements": "None of these values has been checked against measurements.", "atoms_in_the_cell": {"Ge": 17, "Sb": 14, "Se": 50}, "shows_crystalline_order": false, "formation_energy_ev_per_atom": -0.187, "r2scan_gap_ev": 1.297, "r2scan_gap_without_tail_states_ev": 1.773, "hse06_gap_ev": 1.728, "hse06_gap_without_tail_states_ev": 2.237, "relaxation": {"converged": true, "steps": 18, "energy_change_ev": -2.209, "largest_force_left_ev_per_angstrom": 0.043}, "structure_from_the_learned_potential": {"cubic_cell_side_angstrom": 13.616, "positions_angstrom": {"Ge": [[3.36, 3.587, 12.934], [10.28, 0.993, 10.947], [12.432, 13.403, 9.076], [12.266, 8.027, 0.791], [7.609, 11.533, 4.925], [8.272, 2.766, 12.387], [4.707, 3.819, 10.855], [1.73, 10.994, 4.639], [9.13, 3.565, 6.7], [1.16, 3.314, 4.703], [9.782, 10.975, 0.067], [8.83, 7.664, 1.627], [12.561, 6.873, 10.637], [5.248, 7.242, 11.178], [11.203, 2.29, 4.206], [12.577, 12.254, 5.594], [11.16, 6.652, 8.009]], "Sb": [[2.137, 0.866, 10.986], [4.383, 4.47, 5.653], [8.386, 12.162, 8.467], [3.955, 11.508, 1.496], [6.573, 9.838, 12.972], [0.875, 5.42, 1.807], [2.447, 8.907, 12.982], [6.656, 5.455, 0.396], [6.75, 5.809, 8.153], [3.96, 1.498, 2.883], [1.078, 6.48, 7.718], [5.798, 9.311, 7.576], [11.966, 13.376, 2.034], [5.04, 13.119, 7.0]], "Se": [[9.116, 3.362, 4.262], [9.71, 13.242, 0.789], [12.946, 10.357, 4.259], [7.98, 0.588, 11.465], [10.735, 8.149, 9.82], [8.729, 6.772, 13.063], [7.126, 6.5, 2.752], [7.089, 4.273, 10.91], [11.877, 2.361, 1.954], [0.896, 0.828, 8.671], [4.135, 5.684, 9.382], [4.275, 1.577, 0.266], [5.852, 11.888, 9.177], [7.154, 8.098, 9.687], [5.146, 11.097, 5.306], [12.046, 10.194, 13.457], [8.216, 10.015, 1.714], [2.796, 2.453, 6.202], [6.495, 3.326, 7.013], [2.787, 8.177, 6.547], [12.238, 4.907, 9.24], [11.988, 11.458, 7.769], [1.467, 2.218, 2.593], [1.734, 5.584, 4.323], [10.615, 3.026, 12.098], [1.221, 3.092, 11.993], [10.648, 1.312, 8.625], [5.262, 3.686, 3.351], [7.572, 0.048, 6.393], [10.912, 7.475, 2.687], [11.943, 12.959, 11.371], [1.052, 13.288, 5.394], [12.685, 7.566, 6.479], [0.748, 8.057, 1.936], [1.944, 11.414, 13.501], [3.214, 5.547, 0.651], [6.102, 7.187, 6.005], [4.325, 8.918, 1.249], [12.426, 6.134, 12.906], [5.722, 12.241, 13.348], [10.738, 13.467, 4.506], [0.956, 7.889, 9.958], [9.258, 6.134, 6.699], [4.251, 1.787, 9.717], [7.812, 3.194, 1.019], [8.754, 10.578, 11.607], [12.678, 3.133, 5.859], [8.328, 10.028, 6.895], [4.102, 9.437, 10.967], [1.94, 10.261, 7.056]]}}, "structure_relaxed_by_dft": {"cubic_cell_side_angstrom": 13.616, "positions_angstrom": {"Ge": [[3.224, 3.697, 13.01], [10.378, 1.173, 10.962], [12.558, 13.392, 9.159], [12.48, 8.113, 1.001], [7.644, 11.141, 4.544], [8.302, 2.727, 12.624], [4.646, 3.811, 10.997], [1.311, 10.852, 4.216], [8.94, 3.262, 6.884], [1.231, 3.112, 4.781], [9.978, 10.903, 13.148], [8.932, 7.729, 1.5], [12.738, 6.938, 10.868], [5.325, 7.31, 11.226], [11.193, 2.197, 4.397], [12.459, 12.095, 5.779], [11.274, 6.513, 8.289]], "Sb": [[2.073, 0.873, 11.128], [4.433, 4.493, 5.898], [7.467, 12.547, 8.197], [4.235, 11.688, 1.496], [6.521, 10.229, 12.327], [0.896, 5.404, 1.987], [2.56, 9.178, 13.111], [6.721, 5.416, 0.666], [7.069, 5.793, 8.396], [4.063, 1.82, 3.03], [1.169, 6.661, 7.903], [5.69, 9.17, 7.437], [11.946, 13.088, 2.332], [4.476, 12.442, 5.614]], "Se": [[9.132, 3.258, 4.455], [9.997, 13.113, 0.746], [12.427, 10.282, 4.323], [8.154, 0.589, 11.592], [10.746, 7.988, 10.088], [8.664, 6.639, 13.04], [7.331, 6.695, 2.863], [6.995, 4.234, 11.244], [11.834, 2.15, 2.167], [1.055, 0.745, 8.741], [4.237, 5.679, 9.525], [4.334, 1.838, 0.398], [4.899, 12.178, 8.197], [7.08, 8.19, 9.688], [5.281, 10.1, 4.716], [12.39, 10.208, 0.038], [8.522, 10.025, 1.411], [3.009, 2.219, 6.079], [6.432, 3.227, 7.176], [2.785, 8.239, 6.558], [12.574, 4.934, 9.531], [12.091, 11.37, 8.0], [1.503, 2.255, 2.577], [1.606, 5.442, 4.516], [10.543, 3.272, 12.022], [1.13, 3.152, 12.057], [10.794, 1.284, 8.617], [5.223, 4.09, 3.466], [6.831, 13.461, 5.088], [10.979, 7.319, 2.626], [12.101, 13.187, 11.493], [0.845, 13.156, 5.255], [12.68, 7.601, 6.737], [0.92, 8.04, 2.201], [2.004, 11.615, 0.172], [3.12, 5.683, 0.645], [6.348, 6.947, 6.175], [4.614, 9.132, 1.137], [12.505, 6.219, 13.104], [5.807, 12.506, 13.215], [10.621, 13.413, 4.767], [1.093, 8.035, 10.162], [9.478, 5.862, 6.913], [4.288, 1.718, 9.971], [7.943, 3.163, 1.269], [8.092, 11.352, 10.451], [12.817, 2.814, 6.029], [8.138, 10.276, 6.978], [4.154, 9.623, 10.952], [1.98, 10.47, 6.595]]}}, "run_times": ["a learned potential's quench at 0.5 K/ps in LAMMPS, 4 melts to a run, 4 runs (400 atoms): 5,108 to 6,836 s each on 4 vCPUs (AMD EPYC).", "a learned potential's quench of 6 small cells in LAMMPS (81 atoms): 241 s on 4 vCPUs (AMD EPYC).", "r²SCAN-D3 relaxation, 6 runs (81 to 82 atoms): 134 to 763 s each on 16 vCPUs (AMD EPYC, Intel Xeon).", "r²SCAN-D3 single point, 6 runs (81 to 82 atoms): 11 to 64 s each on 16 vCPUs (AMD EPYC, Intel Xeon).", "HSE06 single point, 6 runs (81 to 82 atoms): 29 to 91 s each on 16 vCPUs (AMD EPYC, Intel Xeon)."]}